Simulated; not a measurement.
{"material": "Pmc2₁ InGaN₂(100) [wurtzite (11-20)] on Fdd2 Sr₃P₄(110)", "family": "junctions of semiconductors and insulators", "design": {"substrate": "Sr3P4", "film": "InGaN2", "fit": 1}, "method": "One abrupt interface between two stoichiometric slabs in vacuum, at 0 K, with the film strained to the substrate. Indices are on the axes of each space group's standard setting. Each crystal was relaxed beforehand in r²SCAN+rVV10 in VASP. The learned potential PET-MAD ranked its faces and endings, and with D3 chose the arrangement, and but for magnetic metals and some other magnets set the film's thinning and inner displacements and each slab's far face, which DFT holds as they are. r²SCAN+rVV10 in our DFT code (PAW, 480 eV, dipole correction) relaxed up to 6 Å on each side of the interface, and the same atoms of each slab alone, for up to three pairs of endings. The values are those of the pair with the highest work of separation less the cost of its two cuts, which is the potential's less what the bare slabs gain in DFT. Band edges are those of the unstrained bulk crystals in HSE06, plus any spin–orbit shift from r²SCAN in VASP, lined up by the atoms' potentials in each slab's middle, and followed to the interface along any field there.", "check_against_measurements": {"summary": "The valence offsets were compared with published measurements on 103 pairs, whatever face was measured, and the conduction offsets on 40, many of them derived from measured gaps. They were 0.91 and 0.93 eV off (root mean square). Half of the valence offsets were within 0.38 eV, but 19 missed by over 1 eV, and the worst by 3.9 eV. Sorted afterwards, those with a face that is said to be made neutral by a partly filled plane, or with a warning of a field, did no better than predicting no change, and those with a gap of over 6 eV were about 1.2 eV off. The work and the dipole are unchecked. About a fifth of the library was added after this comparison: most of its magnets, ordered alloys and semimetals, every crystal of over 24 atoms, and those with Pr, Nd or a noble gas.", "properties": {"valence offset": {"bar": "missed, with a mean error in a change of 0.92 eV, against a bar of 0.35 and 1.76 for predicting no change", "least_change_taken_as_resolved": "0.95 eV"}, "conduction offset": {"bar": "missed, with a mean error in a change of 0.70 eV, against a bar of 0.35 and 1.42 for predicting no change", "least_change_taken_as_resolved": "0.95 eV"}}}, "known_limit": "Our DFT code often warns that a k-mesh, which is shifted off Γ, lacks the crystal's symmetry. For 107 bulk crystals with that warning, the HSE06 gaps were within 0.1 eV of VASP's. Its effect on the slabs is untested.", "warnings": ["Under this face, InGaN₂'s ordered cell has planes with unlike shares of In and Ga, where a random alloy's are alike. So its bare levels and the values belong to this ordering and ending, and needn't be the alloy's.", "InGaN₂ is a small ordered cell, which stands for a crystal whose mixed atoms are usually disordered. Its gap and band edges may differ from a random one's by a few tenths of an eV.", "Nothing tests how far the two crystals would react in time, or whether this interface could be grown. Other faces, endings or oxygen contents can give very different values."], "caution": "Some of these results are doubtful; see the notes after them.", "substrate": {"formula": "Sr3P4", "space_group": "Fdd2", "lattice_lengths_A": [14.271, 17.356, 5.837], "face": "(110)", "cells_in_the_ending": 1, "outer_planes_before_relaxing": "P, Sr₂ at 0.7 Å, P₃ at 1.7 Å, Sr₂ at 2.6 Å", "on_the_relaxed_bare_face": "each element's outermost atom lies at a depth of 0.0 Å for P and 0.7 Å for Sr", "hse06_gap_eV": 1.5, "r2scan_rvv10_gap_without_spin_orbit_coupling_eV": 1.08, "spin_orbit_coupling_included": true, "bare_ionisation_energy_eV": 3.95, "bare_electron_affinity_eV": 2.45}, "film": {"formula": "InGaN2", "space_group": "Pmc2_1", "lattice_lengths_A": [3.341, 5.848, 5.45], "face": "(100)", "cells_in_the_ending": 1, "outer_planes_before_relaxing": "In₂N₂, Ga₂N₂ at 1.7 Å", "on_the_relaxed_bare_face": "each element's outermost atom lies at a depth of 0.0 Å for N, 0.1 Å for In and 1.6 Å for Ga", "note": "The lattice lengths are the unstrained crystal's, and the bare levels the strained film's.", "hse06_gap_eV": 1.59, "r2scan_rvv10_gap_without_spin_orbit_coupling_eV": 0.82, "spin_orbit_coupling_included": true, "bare_ionisation_energy_eV": 5.63, "bare_electron_affinity_eV": 4.03}, "fit": "2 cells of InGaN₂(100) on 1 of Sr₃P₄(110), with [010] along [001], in 65.6 Å² and 168 atoms; the film is strained by +3.1% and −0.2% in the plane and −0.8% along its normal", "values": {"valence_offset_eV": -0.65, "conduction_offset_eV": -0.56, "work_of_separation_J_per_m2": 1.4, "shortest_distance_across_A": 1.76, "interface_dipole_eV": 1.02, "alignment": "staggered (type II), with the lower conduction edge in InGaN₂ and the higher valence edge in Sr₃P₄"}, "standard_errors": {}, "definitions": {"valence_offset_eV": "The film's valence edge less the substrate's.", "conduction_offset_eV": "The film's conduction edge less the substrate's.", "work_of_separation_J_per_m2": "The energy to part the interface into two relaxed slabs, with the film still strained.", "shortest_distance_across_A": "The shortest distance between an atom of the substrate and one of the film.", "interface_dipole_eV": "How far joining raises the film's levels against the substrate's, from where a common vacuum level puts them."}, "search": ["the learned potential PET-MAD, with D3's dispersion, relaxed 32 placings of 2 pairs of endings, and has a work of separation of 1.41 J/m² for this one", "Sr₃P₄ ends, before relaxing and in one cell of its face, in P, Sr₂ at 0.7 Å, P₃ at 1.7 Å, Sr₂ at 2.6 Å", "InGaN₂ ends, before relaxing and in one cell of its face, in In₂N₂, Ga₂N₂ at 1.7 Å", "InGaN₂'s indices are on its ordered cell's axes, and its (100) is the (11-20) face of its parent wurtzite"], "other_endings": ["in the same DFT with InGaN₂ ending in Ga₂N₂, In₂N₂ at 1.7 Å, which ranks 0.22 J/m² behind: valence offset −1.34 eV, conduction offset −1.25 eV, dipole +1.40 eV and work of separation 1.17 J/m², with a bare ionisation energy of 6.69 eV for InGaN₂ and Ga–P nearest across (its joined cell's furthest atom, of Sr, moved 0.70 Å; less sure, for charge in r²SCAN's own bands)"], "bonding": "shortest distance across 1.76 Å (N–P, the film's atom first); contacts within 1.17 times their covalent radii and 0.7 Å of both atoms' shortest: N–P 1.5 per nm² at 1.76 Å, N–Sr 3.0 per nm² at 2.50–2.52 Å, In–P 1.5 per nm² at 2.71 Å", "structure": {"cell_A": [[5.837, 0.0, 0.0], [0.0, 11.235, 0.0], [0.0, 0.0, 57.6]], "symbols": "P Sr Sr P P P Sr Sr P P P Sr Sr P P Sr Sr P P P Sr Sr P P P Sr Sr P P Sr Sr P P P Sr Sr P P P Sr Sr P P Sr Sr P P P Sr Sr P P P Sr Sr P Ga Ga N N In In N N Ga Ga N N In In N N Ga Ga N N In In N N Ga Ga N N In In N N Ga Ga N N In In N N Ga Ga N N In In N N Ga Ga N N In In N N Ga Ga N N In In N N Ga Ga N N In In N N Ga Ga N N In In N N Ga Ga N N In In N N Ga Ga N N In In N N Ga Ga N N In In N N Ga Ga N N In In N N", "substrate_atoms": 56, "positions_from_the_learned_potential_A": [[1.22, 2.71, 6.55], [1.42, 5.53, 7.36], [0.05, 0.09, 7.33], [5.67, 3.04, 8.22], [2.83, 10.35, 8.14], [1.48, 8.57, 8.1], [2.85, 2.29, 9.05], [4.36, 8.09, 9.31], [1.45, 7.2, 9.95], [2.93, 5.51, 9.91], [5.81, 1.63, 10.06], [0.01, 4.58, 10.95], [1.48, 10.21, 10.96], [1.43, 1.93, 11.74], [4.32, 9.47, 12.02], [4.39, 1.21, 12.73], [2.93, 6.79, 12.78], [2.91, 9.78, 13.71], [5.78, 5.91, 13.71], [4.37, 4.19, 13.73], [5.82, 9.06, 14.61], [1.44, 3.45, 14.61], [4.37, 2.7, 15.49], [5.78, 0.98, 15.51], [2.91, 8.35, 15.51], [2.93, 0.11, 16.44], [4.39, 5.68, 16.49], [4.32, 8.66, 17.2], [1.4, 4.93, 17.53], [1.47, 7.91, 18.24], [0.01, 2.26, 18.29], [5.83, 5.25, 19.22], [2.86, 1.38, 19.22], [1.45, 10.9, 19.24], [2.9, 4.53, 20.12], [4.36, 10.15, 20.12], [1.45, 9.4, 21.0], [2.86, 7.68, 21.02], [5.83, 3.82, 21.02], [0.01, 6.81, 21.95], [1.47, 1.15, 22.0], [1.41, 4.15, 22.73], [4.37, 0.42, 22.91], [4.39, 3.39, 23.77], [2.95, 8.97, 23.78], [2.93, 0.76, 24.59], [5.83, 8.03, 24.84], [4.37, 6.34, 24.87], [0.01, 11.17, 25.5], [1.43, 5.55, 25.56], [4.31, 5.0, 26.67], [5.81, 3.23, 26.79], [2.87, 10.6, 26.3], [3.05, 2.28, 27.31], [4.19, 8.11, 27.55], [5.63, 10.96, 28.4], [5.38, 11.07, 50.74], [3.97, 2.64, 50.74], [5.5, 9.25, 51.05], [3.84, 0.82, 51.05], [0.78, 2.74, 49.45], [2.73, 11.17, 49.46], [0.68, 0.54, 49.35], [2.83, 8.97, 49.35], [5.59, 11.15, 47.69], [3.75, 2.72, 47.69], [5.52, 9.17, 47.74], [3.82, 0.74, 47.74], [0.74, 2.72, 46.07], [2.76, 11.14, 46.07], [0.68, 0.52, 46.07], [2.82, 8.94, 46.07], [5.61, 11.16, 44.41], [3.74, 2.72, 44.41], [5.51, 9.18, 44.41], [3.84, 0.75, 44.41], [0.74, 2.72, 42.75], [2.76, 11.14, 42.75], [0.68, 0.52, 42.75], [2.82, 8.94, 42.75], [5.61, 11.16, 41.09], [3.74, 2.72, 41.09], [5.51, 9.18, 41.09], [3.84, 0.75, 41.09], [0.74, 2.72, 39.43], [2.76, 11.14, 39.44], [0.68, 0.52, 39.43], [2.82, 8.94, 39.43], [5.61, 11.16, 37.78], [3.74, 2.72, 37.78], [5.51, 9.18, 37.78], [3.84, 0.75, 37.78], [0.74, 2.72, 36.12], [2.76, 11.14, 36.12], [0.68, 0.52, 36.12], [2.82, 8.94, 36.12], [5.61, 11.16, 34.46], [3.74, 2.72, 34.46], [5.51, 9.18, 34.46], [3.84, 0.75, 34.46], [0.73, 2.77, 32.77], [2.77, 11.15, 32.8], [0.71, 0.56, 32.85], [2.82, 8.94, 32.82], [5.64, 11.15, 31.28], [3.67, 2.73, 31.15], [5.51, 9.19, 31.21], [3.87, 0.77, 31.15], [0.59, 2.73, 29.4], [3.08, 10.98, 29.42], [0.8, 0.47, 29.6], [2.88, 8.89, 29.54], [5.38, 5.45, 50.74], [3.97, 8.26, 50.74], [5.5, 3.63, 51.05], [3.84, 6.44, 51.05], [0.78, 8.36, 49.45], [2.73, 5.55, 49.46], [0.68, 6.16, 49.35], [2.83, 3.35, 49.35], [5.59, 5.53, 47.69], [3.75, 8.34, 47.69], [5.52, 3.55, 47.74], [3.82, 6.36, 47.74], [0.74, 8.34, 46.07], [2.76, 5.52, 46.07], [0.68, 6.14, 46.07], [2.82, 3.32, 46.07], [5.61, 5.54, 44.41], [3.74, 8.34, 44.41], [5.51, 3.56, 44.41], [3.84, 6.37, 44.41], [0.74, 8.34, 42.75], [2.76, 5.52, 42.75], [0.68, 6.14, 42.75], [2.82, 3.32, 42.75], [5.61, 5.54, 41.09], [3.74, 8.34, 41.09], [5.51, 3.56, 41.09], [3.84, 6.37, 41.09], [0.74, 8.34, 39.43], [2.76, 5.52, 39.44], [0.68, 6.14, 39.43], [2.82, 3.32, 39.43], [5.61, 5.54, 37.78], [3.74, 8.34, 37.78], [5.51, 3.56, 37.78], [3.84, 6.37, 37.78], [0.74, 8.34, 36.12], [2.76, 5.52, 36.12], [0.68, 6.14, 36.12], [2.82, 3.32, 36.12], [5.61, 5.54, 34.46], [3.74, 8.34, 34.46], [5.51, 3.56, 34.46], [3.84, 6.37, 34.46], [0.76, 8.3, 32.83], [2.77, 5.53, 32.81], [0.67, 6.11, 32.79], [2.81, 3.34, 32.82], [5.61, 5.59, 31.07], [3.74, 8.33, 31.18], [5.44, 3.58, 31.07], [3.82, 6.35, 31.07], [0.83, 8.46, 29.55], [2.59, 5.43, 29.56], [0.67, 6.31, 29.49], [2.67, 3.31, 29.56]], "relaxed_positions_A": [[1.22, 2.71, 6.55], [1.42, 5.53, 7.36], [0.05, 0.09, 7.33], [5.67, 3.04, 8.22], [2.83, 10.35, 8.14], [1.48, 8.57, 8.1], [2.85, 2.29, 9.05], [4.36, 8.09, 9.31], [1.45, 7.2, 9.95], [2.93, 5.51, 9.91], [5.81, 1.63, 10.06], [0.01, 4.58, 10.95], [1.48, 10.21, 10.96], [1.43, 1.93, 11.74], [4.32, 9.47, 12.02], [4.39, 1.21, 12.73], [2.93, 6.79, 12.78], [2.91, 9.78, 13.71], [5.78, 5.91, 13.71], [4.37, 4.19, 13.73], [5.82, 9.06, 14.61], [1.44, 3.45, 14.61], [4.37, 2.7, 15.49], [5.78, 0.98, 15.51], [2.91, 8.35, 15.51], [2.93, 0.11, 16.44], [4.39, 5.68, 16.49], [4.32, 8.66, 17.2], [1.4, 4.93, 17.53], [1.47, 7.91, 18.24], [0.01, 2.26, 18.29], [5.83, 5.25, 19.22], [2.86, 1.38, 19.22], [1.45, 10.9, 19.24], [2.9, 4.53, 20.12], [4.36, 10.15, 20.12], [1.45, 9.4, 21.0], [2.86, 7.68, 21.02], [5.83, 3.82, 21.02], [0.01, 6.81, 21.95], [1.47, 1.15, 22.0], [1.4, 4.15, 22.74], [4.34, 0.43, 22.93], [4.39, 3.37, 23.79], [2.93, 8.97, 23.79], [2.89, 0.74, 24.61], [5.77, 8.0, 24.83], [4.34, 6.3, 24.87], [0.01, 11.08, 25.48], [1.39, 5.55, 25.65], [4.26, 4.98, 26.7], [5.75, 3.23, 26.83], [2.85, 10.57, 26.34], [3.04, 2.24, 27.33], [4.18, 8.09, 27.57], [5.66, 10.97, 28.38], [5.4, 11.06, 50.73], [3.99, 2.64, 50.74], [5.52, 9.25, 51.04], [3.86, 0.82, 51.04], [0.8, 2.74, 49.45], [2.75, 11.17, 49.45], [0.7, 0.54, 49.34], [2.85, 8.97, 49.34], [5.61, 11.15, 47.68], [3.77, 2.72, 47.68], [5.55, 9.17, 47.73], [3.84, 0.74, 47.73], [0.77, 2.72, 46.06], [2.79, 11.14, 46.06], [0.7, 0.52, 46.06], [2.85, 8.94, 46.06], [5.63, 11.15, 44.4], [3.76, 2.72, 44.4], [5.53, 9.17, 44.4], [3.86, 0.75, 44.4], [0.77, 2.72, 42.74], [2.79, 11.14, 42.75], [0.7, 0.52, 42.75], [2.85, 8.94, 42.74], [5.63, 11.15, 41.09], [3.76, 2.72, 41.09], [5.53, 9.17, 41.09], [3.86, 0.75, 41.09], [0.77, 2.72, 39.43], [2.79, 11.14, 39.43], [0.7, 0.52, 39.43], [2.85, 8.94, 39.43], [5.63, 11.15, 37.77], [3.76, 2.72, 37.77], [5.53, 9.17, 37.77], [3.86, 0.75, 37.77], [0.77, 2.72, 36.11], [2.79, 11.14, 36.11], [0.7, 0.52, 36.11], [2.85, 8.94, 36.11], [5.63, 11.15, 34.46], [3.76, 2.72, 34.46], [5.53, 9.17, 34.45], [3.86, 0.75, 34.46], [0.74, 2.77, 32.76], [2.8, 11.14, 32.79], [0.74, 0.57, 32.85], [2.84, 8.94, 32.83], [5.67, 11.16, 31.27], [3.68, 2.73, 31.15], [5.52, 9.2, 31.22], [3.9, 0.77, 31.16], [0.61, 2.73, 29.4], [3.12, 10.98, 29.39], [0.85, 0.49, 29.6], [2.9, 8.88, 29.56], [5.4, 5.45, 50.73], [3.99, 8.25, 50.74], [5.52, 3.63, 51.04], [3.86, 6.44, 51.04], [0.8, 8.36, 49.45], [2.75, 5.55, 49.45], [0.7, 6.16, 49.34], [2.85, 3.35, 49.34], [5.61, 5.53, 47.68], [3.77, 8.34, 47.68], [5.55, 3.55, 47.73], [3.84, 6.36, 47.73], [0.77, 8.34, 46.06], [2.79, 5.52, 46.06], [0.7, 6.14, 46.06], [2.85, 3.32, 46.06], [5.63, 5.54, 44.4], [3.76, 8.34, 44.4], [5.53, 3.56, 44.4], [3.86, 6.36, 44.4], [0.77, 8.34, 42.74], [2.79, 5.52, 42.75], [0.7, 6.14, 42.75], [2.85, 3.32, 42.74], [5.63, 5.54, 41.09], [3.76, 8.34, 41.09], [5.53, 3.56, 41.09], [3.86, 6.36, 41.09], [0.77, 8.34, 39.43], [2.79, 5.52, 39.43], [0.7, 6.14, 39.43], [2.85, 3.32, 39.43], [5.63, 5.54, 37.77], [3.76, 8.34, 37.77], [5.53, 3.56, 37.77], [3.86, 6.36, 37.77], [0.77, 8.34, 36.11], [2.79, 5.52, 36.11], [0.7, 6.14, 36.11], [2.85, 3.32, 36.11], [5.63, 5.54, 34.46], [3.76, 8.34, 34.46], [5.53, 3.56, 34.45], [3.86, 6.36, 34.46], [0.78, 8.3, 32.82], [2.8, 5.53, 32.79], [0.7, 6.11, 32.78], [2.83, 3.34, 32.83], [5.63, 5.59, 31.05], [3.76, 8.34, 31.19], [5.46, 3.59, 31.07], [3.84, 6.36, 31.06], [0.84, 8.49, 29.53], [2.62, 5.43, 29.54], [0.69, 6.32, 29.46], [2.68, 3.31, 29.58]], "largest_force_eV_per_A": 0.04}, "notes_on_the_results": {"warnings": ["The joined cell has rearranged, moving an atom of P in Sr₃P₄ by 1.4 Å, and another search could end elsewhere.", "The crystals have begun to react or mix, and the values include that. These atoms have lost at least half of their shortest bonds to their own crystal, and are bonded to the other: 1 P of Sr₃P₄ (from P to N)."]}, "run_times": ["structure search with the learned potential PET-MAD and D3 (168 atoms): 313 s on 16 vCPUs (AMD EPYC).", "r²SCAN+rVV10 potentials and edges of a bulk crystal in our DFT code, 2 runs (8 to 14 atoms): 4 to 8 s each on 16 vCPUs (AMD EPYC).", "HSE06 band edges of a bulk crystal in our DFT code, 2 runs (8 to 14 atoms): 17 to 22 s each on 16 vCPUs (AMD EPYC).", "r²SCAN+rVV10 relaxation of a slab in our DFT code, 5 runs (56 to 168 atoms): 95 to 871 s each on 16 vCPUs (Intel Xeon).", "r²SCAN+rVV10 single point of a slab in our DFT code, 5 runs (56 to 168 atoms): 34 to 319 s each on 16 vCPUs (AMD EPYC, Intel Xeon)."]}